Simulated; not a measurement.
{"formula": "ZrW2O8", "space_group": "C2/m", "property": "effective masses", "method": {"name": "r²SCAN+rVV10 without spin–orbit coupling or phonons, as the bare bands' conductivity masses, averaged over each edge's carriers at 300 K", "program": "The DFT code and BoltzTraP2 26.3.1", "known_error": "In our tests against HSE06 with spin–orbit coupling, r²SCAN's mean masses were 8% off for the electrons of 12 semiconductors and 13% off for the holes of nine, which were mostly too light."}, "notes": ["A carrier's mass is the harmonic mean over directions.", "The distance to the next band is the least at one k-point, among the states within 0.1 eV of the edge.", "Coordinates of k are in the reciprocal axes of the conventional cell.", "The remaining notes are on the crystal's structure and ground state.", "In a wide-gap oxide of Ti, V, Nb, Ta, Mo or W, the gap in r²SCAN+rVV10 is typically 0 to 15% below the measured edge of absorption, by our tests."], "caution": "The crystal's structure or ground state is in some doubt; see the notes after the results.", "values": {"electron_mass_mₑ": 1.1, "electron_masses_by_direction_mₑ": {"at 2° from a": 0.67, "along b": 0.96, "at 2° from the normal to the ab plane": 9.1}, "electron_density_of_states_mass_mₑ": 1.6, "effective_density_of_conduction_states_at_300_K_per_cm3": 5.3e+19, "conduction_bottom_at": "zone-boundary point k = (0, 0, 0.5)", "distance_to_the_next_conduction_band_eV": 0.04, "hole_mass_mₑ": 2.3, "hole_masses_by_direction_mₑ": {"at 5° from [101]": 1.6, "at 26° from [10−1]": 2.7, "along b": 3.7}, "hole_density_of_states_mass_mₑ": 3.6, "effective_density_of_valence_states_at_300_K_per_cm3": 1.7e+20, "valence_top_at": "near k = (0, 0.22, 0)", "distance_to_the_next_valence_band_eV": 0.15}, "structure": {"cell": {"a": 9.523, "b": 6.073, "c": 5.46, "beta": 95.55}, "sites": [["Zr", "2a", 0, 0, 0], ["W", "4i", 0.3552, 0, 0.3163], ["O", "4i", 0.1661, 0, 0.2845], ["O", "4i", 0.3981, 0, 0.6372], ["O", "8j", 0.1081, 0.2425, 0.8289]], "relaxed_in": "r²SCAN+rVV10", "starting_structure": "a guess, made by putting other elements into another crystal's structure, and relaxing or resizing it with learned potentials"}, "ground_state": {"method": "r²SCAN+rVV10", "program": "dft", "energy_above_hull_meV_per_atom": 63, "magnetic_order": "none"}, "notes_on_the_results": {"notes": ["The remaining notes are on the crystal's structure and ground state.", "The crystal's relaxation moved far from the starting structure.", "The crystal's strongest bonds, judged by their lengths, formed layers before its relaxation, and now form a three-dimensional network."]}, "run_times": {"this_property": ["r²SCAN+rVV10 single point with band energies, 5 runs (11 atoms, 64 k-points): from 9 s (bands at 105 k-points) to 12 s (bands at 320 k-points) on 16 vCPUs (AMD EPYC), summing to 54 s.", "r²SCAN+rVV10 single point with band energies (11 atoms, 64 k-points, bands at 1 k-point): 8 s on 4 vCPUs (AMD EPYC).", "BoltzTraP2, band interpolation and Boltzmann transport (11 atoms, 6 bands, 620 irreducible k-points): 10 s on 4 vCPUs (Intel Xeon).", "Together these used 16 vCPU-minutes."]}}